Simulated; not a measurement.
{"material": "Fd-3m Ge(110) on P-4m2 AlInP₂(100) [zincblende (110)]", "family": "junctions of semiconductors and insulators", "design": {"substrate": "AlInP2", "film": "Ge", "fit": 1}, "method": "One abrupt interface between two stoichiometric slabs in vacuum, at 0 K, with the film strained to the substrate. Indices are on the axes of each space group's standard setting. Each crystal was relaxed beforehand in r²SCAN+rVV10 in VASP. The learned potential PET-MAD ranked its faces and endings, and with D3 chose the arrangement, and but for magnetic metals and some other magnets set the film's thinning and inner displacements and each slab's far face, which DFT holds as they are. r²SCAN+rVV10 in our DFT code (PAW, 480 eV, dipole correction) relaxed up to 6 Å on each side of the interface, and the same atoms of each slab alone, for up to three pairs of endings. The values are those of the pair with the highest work of separation less the cost of its two cuts, which is the potential's less what the bare slabs gain in DFT. Band edges are those of the unstrained bulk crystals in HSE06, plus any spin–orbit shift from r²SCAN in VASP, lined up by the atoms' potentials in each slab's middle, and followed to the interface along any field there.", "check_against_measurements": {"summary": "The valence offsets were compared with published measurements on 103 pairs, whatever face was measured, and the conduction offsets on 40, many of them derived from measured gaps. They were 0.91 and 0.93 eV off (root mean square). Half of the valence offsets were within 0.38 eV, but 19 missed by over 1 eV, and the worst by 3.9 eV. Sorted afterwards, those with a face that is said to be made neutral by a partly filled plane, or with a warning of a field, did no better than predicting no change, and those with a gap of over 6 eV were about 1.2 eV off. The work and the dipole are unchecked. About a fifth of the library was added after this comparison: most of its magnets, ordered alloys and semimetals, every crystal of over 24 atoms, and those with Pr, Nd or a noble gas.", "properties": {"valence offset": {"bar": "missed, with a mean error in a change of 0.92 eV, against a bar of 0.35 and 1.76 for predicting no change", "least_change_taken_as_resolved": "0.95 eV"}, "conduction offset": {"bar": "missed, with a mean error in a change of 0.70 eV, against a bar of 0.35 and 1.42 for predicting no change", "least_change_taken_as_resolved": "0.95 eV"}}}, "known_limit": "Our DFT code often warns that a k-mesh, which is shifted off Γ, lacks the crystal's symmetry. For 107 bulk crystals with that warning, the HSE06 gaps were within 0.1 eV of VASP's. Its effect on the slabs is untested.", "warnings": ["Under this face, AlInP₂'s ordered cell has planes with unlike shares of In and Al, where a random alloy's are alike. So its bare levels and the values belong to this ordering and ending, and needn't be the alloy's.", "AlInP₂ is a small ordered cell, which stands for a crystal whose mixed atoms are usually disordered. Its gap and band edges may differ from a random one's by a few tenths of an eV.", "Nothing tests how far the two crystals would react in time, or whether this interface could be grown. Other faces, endings or oxygen contents can give very different values."], "substrate": {"formula": "AlInP2", "space_group": "P-4m2", "lattice_lengths_A": [4.0, 4.0, 5.688], "face": "(100)", "cells_in_the_ending": 1, "outer_planes_before_relaxing": "AlP, InP at 2.0 Å", "on_the_relaxed_bare_face": "each element's outermost atom lies at a depth of 0.0 Å for P, 0.7 Å for Al and 2.1 Å for In", "hse06_gap_eV": 2.19, "r2scan_rvv10_gap_without_spin_orbit_coupling_eV": 1.84, "spin_orbit_coupling_included": true, "bare_ionisation_energy_eV": 5.96, "bare_electron_affinity_eV": 3.77}, "film": {"formula": "Ge", "space_group": "Fd-3m", "lattice_lengths_A": [5.658, 5.658, 5.658], "face": "(110)", "cells_in_the_ending": 1, "outer_planes_before_relaxing": "Ge₂, Ge₂ at 2.0 Å", "note": "The lattice lengths are the unstrained crystal's, and the bare levels the strained film's.", "hse06_gap_eV": 0.67, "r2scan_rvv10_gap_without_spin_orbit_coupling_eV": 0.44, "spin_orbit_coupling_included": true, "bare_ionisation_energy_eV": 4.74, "bare_electron_affinity_eV": 4.06}, "fit": "1 cell of Ge(110) on 1 of AlInP₂(100), with [1-10] along [010], in 22.7 Å² and 44 atoms; the film is strained by +0.5% and +0.0% in the plane and −0.1% along its normal", "values": {"valence_offset_eV": 1.37, "conduction_offset_eV": -0.15, "work_of_separation_J_per_m2": 2.24, "shortest_distance_across_A": 2.37, "interface_dipole_eV": 0.14, "alignment": "between types I and II, as the two conduction edges are nearly level"}, "standard_errors": {}, "definitions": {"valence_offset_eV": "The film's valence edge less the substrate's.", "conduction_offset_eV": "The film's conduction edge less the substrate's.", "work_of_separation_J_per_m2": "The energy to part the interface into two relaxed slabs, with the film still strained.", "shortest_distance_across_A": "The shortest distance between an atom of the substrate and one of the film.", "interface_dipole_eV": "How far joining raises the film's levels against the substrate's, from where a common vacuum level puts them."}, "search": ["the learned potential PET-MAD, with D3's dispersion, relaxed 32 placings of 2 pairs of endings, and has a work of separation of 2.26 J/m² for this one", "AlInP₂ ends, before relaxing and in one cell of its face, in AlP, InP at 2.0 Å", "Ge ends, before relaxing and in one cell of its face, in Ge₂, Ge₂ at 2.0 Å", "AlInP₂'s indices are on its ordered cell's axes, and its (100) is the (110) face of its parent zincblende", "the far face of Ge, away from the interface, is capped with hydrogen, which the count of atoms includes"], "other_endings": ["in the same DFT with AlInP₂ ending in InP, AlP at 2.0 Å, which ranks 0.17 J/m² behind: valence offset +1.20 eV, conduction offset −0.31 eV, dipole +0.16 eV and work of separation 2.07 J/m², with a bare ionisation energy of 5.78 eV for AlInP₂ and Ge–P nearest across (its joined cell's furthest atom, of In, moved 0.08 Å)"], "bonding": "shortest distance across 2.37 Å (Ge–P, the film's atom first); contacts within 1.17 times their covalent radii and 0.7 Å of both atoms' shortest: Ge–P 4.4 per nm² at 2.37 Å, Ge–Al 4.4 per nm² at 2.49 Å", "structure": {"cell_A": [[4.0, 0.0, 0.0], [0.0, 5.688, 0.0], [0.0, 0.0, 56.0]], "symbols": "In P Al P In P Al P In P Al P In P Al P In P Al P Ge Ge Ge Ge Ge Ge Ge Ge Ge Ge Ge Ge Ge Ge Ge Ge Ge Ge Ge Ge Ge Ge H H", "substrate_atoms": 20, "positions_from_the_learned_potential_A": [[3.99, 5.27, 7.94], [1.99, 3.94, 7.36], [2.0, 2.82, 9.45], [4.0, 1.53, 9.49], [0.0, 5.67, 11.54], [2.0, 4.11, 11.49], [2.0, 2.84, 13.5], [0.0, 1.55, 13.5], [0.0, 0.0, 15.5], [2.0, 4.14, 15.5], [2.0, 2.84, 17.5], [0.0, 1.55, 17.5], [0.0, 0.0, 19.5], [2.0, 4.14, 19.5], [2.0, 2.84, 21.47], [4.0, 1.55, 21.53], [4.0, 0.0, 23.54], [2.0, 4.14, 23.46], [2.0, 2.91, 25.47], [0.0, 1.58, 25.56], [2.01, 4.59, 47.39], [0.01, 0.29, 47.39], [0.01, 1.73, 45.43], [2.01, 3.15, 45.43], [2.0, 4.57, 43.43], [0.01, 0.31, 43.43], [0.0, 1.73, 41.43], [2.0, 3.15, 41.43], [2.0, 4.57, 39.43], [0.0, 0.31, 39.43], [0.0, 1.73, 37.43], [2.0, 3.15, 37.43], [2.0, 4.57, 35.44], [0.0, 0.31, 35.44], [0.0, 1.73, 33.44], [2.0, 3.15, 33.44], [2.0, 4.57, 31.44], [0.0, 0.31, 31.44], [0.0, 1.74, 29.44], [2.0, 3.17, 29.42], [2.0, 4.5, 27.37], [0.0, 0.23, 27.5], [2.01, 3.69, 48.64], [0.01, 1.19, 48.64]], "relaxed_positions_A": [[3.99, 5.27, 7.94], [1.99, 3.94, 7.36], [2.0, 2.82, 9.45], [4.0, 1.53, 9.49], [0.0, 5.67, 11.54], [2.0, 4.11, 11.49], [2.0, 2.84, 13.5], [0.0, 1.55, 13.5], [0.0, 0.0, 15.5], [2.0, 4.14, 15.5], [2.0, 2.84, 17.5], [0.0, 1.55, 17.5], [0.0, 0.0, 19.5], [2.0, 4.14, 19.5], [2.0, 2.84, 21.49], [4.0, 1.54, 21.52], [4.0, 0.01, 23.55], [2.0, 4.15, 23.46], [2.0, 2.91, 25.48], [0.0, 1.57, 25.57], [2.01, 4.59, 47.41], [0.01, 0.28, 47.41], [0.01, 1.72, 45.44], [2.01, 3.15, 45.44], [2.0, 4.57, 43.44], [0.01, 0.3, 43.44], [0.0, 1.72, 41.45], [2.0, 3.15, 41.45], [2.0, 4.57, 39.45], [0.0, 0.3, 39.45], [0.0, 1.72, 37.45], [2.0, 3.15, 37.45], [2.0, 4.57, 35.45], [0.0, 0.3, 35.45], [0.0, 1.72, 33.45], [2.0, 3.15, 33.45], [2.0, 4.57, 31.45], [0.0, 0.3, 31.45], [0.0, 1.73, 29.46], [2.0, 3.16, 29.45], [2.0, 4.5, 27.4], [0.0, 0.23, 27.52], [2.01, 3.69, 48.65], [0.01, 1.18, 48.66]], "largest_force_eV_per_A": 0.021}, "run_times": ["structure search with the learned potential PET-MAD and D3 (44 atoms): 123 s on 16 vCPUs (AMD EPYC).", "r²SCAN+rVV10 potentials and edges of a bulk crystal in our DFT code, 2 runs (2 to 4 atoms): 3 to 5 s each on 16 vCPUs (AMD EPYC).", "HSE06 band edges of a bulk crystal in our DFT code, 2 runs (2 to 4 atoms): 4 to 7 s each on 16 vCPUs (AMD EPYC).", "r²SCAN+rVV10 relaxation of a slab in our DFT code, 5 runs (20 to 44 atoms): 20 to 46 s each on 16 vCPUs (AMD EPYC).", "r²SCAN+rVV10 single point of a slab in our DFT code, 5 runs (20 to 44 atoms): 9 to 48 s each on 16 vCPUs (AMD EPYC, Intel Xeon)."]}